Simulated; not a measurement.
{"material": "Al5Mo", "structure_type": "space group R-3c", "space_group": "R-3c (167)", "method": "Plane-wave PAW DFT, on a perfect, fully ordered crystal. r²SCAN, PBEsol and RPBE each relaxed it at 0 K within its space group, and searched its primitive cell for a lower electronic or magnetic state. Each keeps its own lattice. The main method is r²SCAN, whose lattice and moments any further method takes, with no such search. Spin–orbit coupling is left out unless it's named. The values are thermal means at 295 K over the interpolated bands' Fermi surface, of both spins. ρλ is the resistivity times the mean free path if every state has the same path, and at equal specularity and reflection a lower one usually means that walls and grain boundaries cost less. Its mean is that of the mean conductivity. The ballistic conductance is per area of the named plane. Sheets are counted in the double-zone scheme where the space group sticks bands together. A separate HSE06 run did search for a lower state, and the doubts give its result. These values have no lab check of their own.", "conventional_cell_by_method": {"r²SCAN": {"a_A": 4.9036, "c_A": 26.2122}, "PBEsol": {"a_A": 4.9119, "c_A": 26.1461}, "RPBE": {"a_A": 4.98, "c_A": 26.4585}}, "primitive_cell_in_r²SCAN": {"vectors_A": [[2.4518, 1.4155, 8.7374], [-2.4518, 1.4155, 8.7374], [0.0, -2.8311, 8.7374]], "fractional_sites": [["Al", 0.169, 0.169, 0.169], ["Al", 0.4063, 0.0937, 0.75], ["Al", 0.5937, 0.9063, 0.25], ["Al", 0.331, 0.331, 0.331], ["Al", 0.25, 0.5937, 0.9063], ["Al", 0.831, 0.831, 0.831], ["Al", 0.75, 0.4063, 0.0937], ["Al", 0.669, 0.669, 0.669], ["Al", 0.9063, 0.25, 0.5937], ["Al", 0.0937, 0.75, 0.4063], ["Mo", 0.0, 0.0, 0.0], ["Mo", 0.5, 0.5, 0.5]]}, "by_method": {"r²SCAN": {"rho_lambda_1e-16_ohm_m2": {"along a": 22.3, "along c": 19.7, "mean": 21.4}, "ballistic_conductance_1e15_S_m2": {"(0001)": 0.379, "(10-10)": 0.347, "(11-20)": 0.342, "(10-11)": 0.348, "mean over all planes": 0.351}, "area_of_both_spins_per_A2": 14.3, "mean_speed_1e5_m_s": 6.88, "states_per_eV_and_atom": 0.24}, "PBEsol": {"rho_lambda_1e-16_ohm_m2": {"along a": 22.5, "along c": 19.6, "mean": 21.4}, "ballistic_conductance_1e15_S_m2": {"(0001)": 0.378, "(10-10)": 0.344, "(11-20)": 0.34, "(10-11)": 0.346, "mean over all planes": 0.35}, "area_of_both_spins_per_A2": 14.3, "mean_speed_1e5_m_s": 6.63, "states_per_eV_and_atom": 0.247}, "RPBE": {"rho_lambda_1e-16_ohm_m2": {"along a": 23.1, "along c": 20.2, "mean": 22.1}, "ballistic_conductance_1e15_S_m2": {"(0001)": 0.367, "(10-10)": 0.335, "(11-20)": 0.33, "(10-11)": 0.336, "mean over all planes": 0.34}, "area_of_both_spins_per_A2": 13.9, "mean_speed_1e5_m_s": 6.48, "states_per_eV_and_atom": 0.254}, "r²SCAN with spin–orbit coupling": {"rho_lambda_1e-16_ohm_m2": {"along a": 22.4, "along c": 19.8, "mean": 21.4}, "ballistic_conductance_1e15_S_m2": {"(0001)": 0.377, "(10-10)": 0.345, "(11-20)": 0.341, "(10-11)": 0.347, "mean over all planes": 0.35}, "area_of_both_spins_per_A2": 14.3, "mean_speed_1e5_m_s": 6.87, "states_per_eV_and_atom": 0.239}, "LAK": {"rho_lambda_1e-16_ohm_m2": {"along a": 22.4, "along c": 20.0, "mean": 21.5}, "ballistic_conductance_1e15_S_m2": {"(0001)": 0.374, "(10-10)": 0.345, "(11-20)": 0.341, "(10-11)": 0.346, "mean over all planes": 0.349}, "area_of_both_spins_per_A2": 14.2, "mean_speed_1e5_m_s": 7.01, "states_per_eV_and_atom": 0.234}, "TASK": {"rho_lambda_1e-16_ohm_m2": {"along a": 22.6, "along c": 19.4, "mean": 21.4}, "ballistic_conductance_1e15_S_m2": {"(0001)": 0.383, "(10-10)": 0.345, "(11-20)": 0.339, "(10-11)": 0.346, "mean over all planes": 0.35}, "area_of_both_spins_per_A2": 14.3, "mean_speed_1e5_m_s": 7.26, "states_per_eV_and_atom": 0.233}, "HSE06": {"rho_lambda_1e-16_ohm_m2": {"along a": 22.8, "along c": 20.1, "mean": 21.8}, "ballistic_conductance_1e15_S_m2": {"(0001)": 0.37, "(10-10)": 0.339, "(11-20)": 0.334, "(10-11)": 0.341, "mean over all planes": 0.343}, "area_of_both_spins_per_A2": 14.0, "mean_speed_1e5_m_s": 7.77, "states_per_eV_and_atom": 0.207}}, "mean_rho_lambda": {"range_across_methods_as_percent_of_their_mean": 3.2, "over_copper's_in_the_same_functional": {"r²SCAN": 3.25, "PBEsol": 3.29, "RPBE": 3.19, "r²SCAN with spin–orbit coupling": 3.26, "LAK": 3.26, "TASK": 3.26, "HSE06": 3.32}}, "sheets_in_r²SCAN_at_0_K_with_at_least_1_percent_of_the_area": [{"copies": 1, "form": "open", "percent_of_the_area": 53.0, "mean_speed_1e5_m_s": 7.94}, {"copies": 1, "form": "open", "percent_of_the_area": 44.0, "mean_speed_1e5_m_s": 5.51}, {"copies": 6, "form": "closed, around electrons", "percent_of_the_area": 2.9, "mean_speed_1e5_m_s": 4.99}], "percent_of_the_projected_states_within_0.1_eV_of_the_Fermi_level_in_r²SCAN": {"Al s": 10, "Al p": 44, "Al d": 4, "Mo s": 1, "Mo p": 1, "Mo d": 41}, "notes_on_the_results": {"doubts": ["In HSE06 the program warned of a possible lower state, with a gap or unpaired spins, though true metals can get that warning too. A search of the primitive cell found none."]}, "run_times": ["r²SCAN relaxation of the crystal, with a search for lower electronic states, in the DFT code (12 atoms): 167 s on 16 vCPUs (AMD EPYC).", "PBEsol relaxation of the crystal, with a search for lower electronic states, in the DFT code (12 atoms): 157 s on 32 vCPUs (AMD EPYC).", "RPBE relaxation of the crystal, with a search for lower electronic states, in the DFT code (12 atoms): 96 s on 32 vCPUs (AMD EPYC).", "r²SCAN Fermi surface, in the DFT code (12 atoms): 36 s on 16 vCPUs (AMD EPYC).", "PBEsol Fermi surface, in the DFT code (12 atoms): 20 s on 16 vCPUs (AMD EPYC).", "RPBE Fermi surface, in the DFT code (12 atoms): 21 s on 16 vCPUs (AMD EPYC).", "r²SCAN with spin–orbit coupling Fermi surface, in the DFT code (12 atoms): 78 s on 16 vCPUs (AMD EPYC).", "LAK Fermi surface, in the DFT code (12 atoms): 29 s on 16 vCPUs (AMD EPYC).", "TASK Fermi surface, in the DFT code (12 atoms): 32 s on 16 vCPUs (AMD EPYC).", "HSE06 Fermi surface, in the DFT code (12 atoms): 78 s on 16 vCPUs (AMD EPYC).", "HSE06 Fermi surface after a search for lower electronic states, in the DFT code (12 atoms): 291 s on 16 vCPUs (Intel Xeon)."]}